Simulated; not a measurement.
{"formula": "Al7S10", "space_group": "R32", "property": "effective masses", "method": {"name": "r²SCAN without spin–orbit coupling or phonons, as the bare bands' conductivity masses, averaged over each edge's carriers at 300 K", "program": "The DFT code and BoltzTraP2 26.3.1", "known_error": "We have no test on bands as narrow as its holes', whose masses depend strongly on the functional, and whose real carriers often hop as small polarons, while in our tests the electrons' masses of 12 semiconductors were 8% off HSE06's."}, "notes": ["A carrier's mass is the harmonic mean over directions.", "The distance to the next band is the least at one k-point, among the states within 0.1 eV of the edge.", "Coordinates of k are in the reciprocal axes of the conventional cell.", "The remaining notes are on the crystal's structure and ground state.", "The gap in r²SCAN is typically 20 to 30% too narrow, by our tests."], "values": {"electron_mass_mₑ": 0.95, "electron_masses_by_direction_mₑ": {"in the ab plane": 1.6, "along c": 0.51}, "electron_density_of_states_mass_mₑ": 1.8, "effective_density_of_conduction_states_at_300_K_per_cm3": 5.9e+19, "conduction_bottom_at": "near k = (0, 0, 0.8)", "distance_to_the_next_conduction_band_eV": 0.15, "hole_mass_mₑ": 4.4, "hole_masses_by_direction_mₑ": {"in the ab plane": 21, "along c": 1.7}, "hole_density_of_states_mass_mₑ": 9.2, "effective_density_of_valence_states_at_300_K_per_cm3": 7e+20, "valence_top_at": "zone-boundary point k = (0, 0.5, 1)", "distance_to_the_next_valence_band_eV": 0.02}, "structure": {"cell": {"a": 12.859, "c": 16.184}, "sites": [["Al", "6c", 0, 0, 0.0795], ["Al", "18f", 0.0087, 0.5931, 0.7491], ["Al", "18f", 0.0771, 0.8832, 0.273], ["S", "6c", 0, 0, 0.3213], ["S", "9d", 0.4255, 0, 0], ["S", "9e", 0.8112, 0, 0.5], ["S", "18f", 0.0325, 0.5694, 0.387], ["S", "18f", 0.0694, 0.1884, 0.135]], "relaxed_in": "r²SCAN", "starting_structure": "a guess, made by putting other elements into another crystal's structure, and relaxing or resizing it with learned potentials"}, "ground_state": {"method": "r²SCAN", "program": "dft", "energy_above_hull_meV_per_atom": 10, "magnetic_order": "none"}, "run_times": {"this_property": ["r²SCAN single point with band energies, 6 runs (34 atoms, 3×3×3 k-mesh): from 13 s (bands at 14 k-points) to 3.5 min (bands at 320 k-points) on 16 vCPUs (AMD EPYC), summing to 11 min.", "r²SCAN single point with band energies (34 atoms, 3×3×3 k-mesh, bands at 2 k-points): 25 s on 4 vCPUs (AMD EPYC).", "BoltzTraP2, band interpolation and Boltzmann transport (34 atoms, 5 bands, 390 irreducible k-points): 6 s on 4 vCPUs (AMD EPYC).", "Together these used 2.8 vCPU-hours."]}}